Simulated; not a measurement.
{"property": "nucleation of a metal on a surface: a small cluster, flat against heaped", "metal": "Sb", "atoms": 2, "substrate": "bare ZrN(100)", "series": ["Sb clusters on bare ZrN(100), by the number of atoms", "Clusters of 2 atoms on bare ZrN(100), by the metal", "Clusters of 2 Sb atoms, by the substrate"], "slab": "The slab was cut from the bulk crystal, with 4 atomic layers. The lowest 2 are held at the bulk's places. Its cell has 104 atoms. ", "method": "Plane-wave PAW DFT, with a dipole correction, a 3×3 k-mesh and 0.15 eV of Gaussian smearing, from which the energies are extrapolated to none. r²SCAN+rVV10 (cutoff 510 eV) chose the structures. RPBE (510 eV) and PBEsol (510 eV) relaxed those again wherever they give a value, with no wider search. All are on r²SCAN+rVV10's lattice. In the DFT code each final energy had a search for lower electronic states with collinear spins, which doesn't try every magnetic order. There is no spin–orbit, zero-point or thermal term, and no vibrations were calculated. The free atom is in each method's lowest state, which needn't be the real atom's.", "search": "The learned potentials PET-MAD-S v1.6.0 and PET-OMat-S v1.0.0 (with D3) and a third one relaxed 350 random, grown and altered starts, and any that split or came within 4.3 Å of its periodic image was dropped. r²SCAN+rVV10 at 450 eV on a 2×2 k-mesh shifted off Γ began to relax 10 of their low structures, and went on with 6, of which 3 had the full settings. A potential also chose some of the relaxations' steps, but every structure here ends on DFT's own forces (at most 0.06 eV/Å, or 0.08 in the other relaxed methods).", "definitions": "A cluster is heaped if an atom sits on top of others, or stands over 1.2 Å above one and clearly further from the slab, so an upright one counts. Any other is called flat, and can be tilted, puckered or even three-dimensional. Either may be a saddle. One under which a bond of the slab has parted counts apart, as reacted. Reactions, alloying and defects weren't searched for. But for their difference, the energies are of the lower of flat and heaped, and a positive binding is a gain.", "known_errors": "This method missed our own marks against measurements. In r²SCAN+rVV10, dimers' binding on metals had a median error of 47% (0.09 eV; always guessing the measured median gives 34%), too strong in 6 of 14, with the right sign in 10 of 11 changes over 0.1 eV. Lone atoms' binding, nearly all on metals, had a median error of 26% (0.53 eV; always guessing the measured median gives 15%), too strong in 21 of 26, with the right sign in 48 of 62 changes over 0.1 eV. Whether the flat cluster of six is the lower gave the observed wetting in 50 of 59 pairs, and wrongly said 'wets' in 9 and 'does not wet' in 0, while guessing that metals alone are wetted gets 50. No nitride, silica or passivated face was among these. A search of twice the effort from another seed, on 25 random pairs of this sort, ended over 0.1 eV lower for 8 of 129 structures and as much higher for 1 (by at most 1.2 eV, or 11% of that one's binding against free atoms). It found 6 forms that the first hadn't, and missed 3. With a denser mesh (and a metal one layer thicker) or a wider sheet, the binding per atom of 12 clusters of four against free atoms moved by at most 0.09 eV (2%). Heaped less flat moved by at most 0.11 eV (10% of its mean size), but for one case whose new search missed the lowest heap, by 2.0 eV.", "doubts": ["Some of these results are doubtful; see the notes after them."], "energies_eV": {"heaped less flat, for the whole cluster (positive if flat is lower)": {"r²SCAN+rVV10": 1.52, "RPBE": 1.06, "PBEsol": 1.36}, "binding per atom, against lone adatoms": {"r²SCAN+rVV10": -0.24, "RPBE": -0.09, "PBEsol": -0.36}, "binding of the last atom, against a lone adatom": {"r²SCAN+rVV10": -0.47, "RPBE": -0.18, "PBEsol": -0.71}, "binding per atom, against free atoms": {"r²SCAN+rVV10": 3.25, "RPBE": 2.48, "PBEsol": 3.15}}, "agreement_on_the_sign": {"heaped less flat, for the whole cluster (positive if flat is lower)": "all 3 methods agree", "binding per atom, against lone adatoms": "all 3 methods agree"}, "structures_in_r²SCAN+rVV10": {"surface_cell_ang": [[11.67, 0.0], [0.0, 11.67]], "flat": {"shape": "a line", "raised_atoms": 0, "distances_between_neighbours_ang": [2.84], "each_atom's_nearest_in_the_slab_ang": ["Zr 3.00, Zr 3.00, N 3.26, N 3.28", "Zr 3.04, Zr 3.04, N 3.14, N 3.39"], "heights_over_the_clean_slab's_highest_atom_but_H_ang": [2.62, 2.6], "largest_move_of_a_slab_atom_but_H_ang": 0.27, "bader_charge_e": -1.47, "atoms'_Hirshfeld_moments_muB": [0.0, 0.0], "moment_of_the_cell_muB": 0.0, "work_function_eV": 4.03, "binding_within_the_cluster_lifted_off_and_frozen_eV": 2.29, "binding_of_that_frozen_cluster_to_the_slab_eV": 4.21, "distance_to_its_periodic_image_ang": 9.4, "atoms_from_its_middle_ang": ["Sb 1.18 -0.79 0.01", "Sb -1.18 0.79 -0.01"], "nearest_slab_atoms_ang": ["Zr 0.32 -2.12 -2.54", "Zr 2.08 0.53 -2.53", "Zr -0.59 2.32 -2.57", "Zr -2.36 -0.34 -2.57", "N -0.11 0.08 -2.88", "N 2.63 -1.74 -2.75", "N -2.88 1.92 -2.72"]}, "heaped": {"shape": "a line", "raised_atoms": 1, "distances_between_neighbours_ang": [2.75], "each_atom's_nearest_in_the_slab_ang": ["N 5.38", "N 2.63"], "heights_over_the_clean_slab's_highest_atom_but_H_ang": [5.07, 2.32], "largest_move_of_a_slab_atom_but_H_ang": 0.31, "bader_charge_e": -1.0, "atoms'_Hirshfeld_moments_muB": [1.6, 0.0], "moment_of_the_cell_muB": 1.8, "work_function_eV": 3.77, "binding_within_the_cluster_lifted_off_and_frozen_eV": 2.47, "binding_of_that_frozen_cluster_to_the_slab_eV": 2.51, "distance_to_its_periodic_image_ang": 11.7, "atoms_from_its_middle_ang": ["Sb -0.04 -0.01 1.37", "Sb 0.04 0.01 -1.37"], "nearest_slab_atoms_ang": ["N 0.05 0.02 -4.01", "Zr -2.17 -0.43 -3.72", "Zr 0.50 -2.21 -3.72", "Zr -0.39 2.23 -3.72", "Zr 2.27 0.46 -3.72"]}}, "lone_adatom": {"binding_against_the_free_atom_eV": {"r²SCAN+rVV10": 3.49, "RPBE": 2.58, "PBEsol": 3.51}, "in_r²SCAN+rVV10": {"each_atom's_nearest_in_the_slab_ang": ["N 2.18"], "heights_over_the_clean_slab's_highest_atom_but_H_ang": [2.0], "largest_move_of_a_slab_atom_but_H_ang": 0.18, "bader_charge_e": -0.51, "atoms'_Hirshfeld_moments_muB": [0.0], "moment_of_the_cell_muB": 0.0, "work_function_eV": 2.75}}, "free_atom's_unpaired_electrons": {"r²SCAN+rVV10": 3.0, "RPBE": 3.0, "PBEsol": 3.0}, "clean_slab_in_r²SCAN+rVV10": {"work_function_eV": 2.29}, "notes_on_the_results": {"doubts": ["The program questioned the state or energy of the heaped cluster in r²SCAN+rVV10 (density_in_vacuum), the heaped cluster in RPBE (density_in_vacuum) and the heaped cluster in PBEsol (density_in_vacuum)."]}, "run_times": ["relaxations with a learned potential, and not DFT, 5 runs (105 to 106 atoms): 1 to 10 s each on one shared H100.", "search for a cluster's structures on the learned potential PET-MAD-S v1.6.0, 2 runs (105 to 106 atoms): 192 to 479 s each on 8 vCPUs (AMD EPYC).", "search for a cluster's structures on the learned potential PET-OMat-S v1.0.0, 2 runs (105 to 106 atoms): 152 to 374 s each on 8 vCPUs (AMD EPYC, Intel Xeon).", "r²SCAN+rVV10 points of a first look at a cluster, in the DFT code, 7 runs (105 to 106 atoms): 88 to 134 s each on 8 vCPUs (AMD EPYC, AMD EPYC 9755).", "r²SCAN+rVV10 points of a first look at a cluster (first steps chosen on PET-MAD-S v1.6.0, corrected to them), in the DFT code, 2 runs (105 to 106 atoms): 115 to 158 s each on 8 vCPUs (AMD EPYC, AMD EPYC 9755).", "r²SCAN+rVV10 points of a first look at a cluster (first steps chosen on PET-OMat-S v1.0.0, corrected to them), in the DFT code, 4 runs (105 to 106 atoms): 93 to 150 s each on 8 vCPUs (AMD EPYC, AMD EPYC 9755).", "r²SCAN+rVV10 points that relax a cluster (first steps chosen on PET-OMat-S v1.0.0, corrected to them), in the DFT code (106 atoms): 164 s on 8 vCPUs (AMD EPYC).", "r²SCAN+rVV10 points that relax a cluster (first steps chosen on PET-MAD-S v1.6.0, corrected to them), in the DFT code (106 atoms): 197 s on 8 vCPUs (AMD EPYC).", "r²SCAN+rVV10 points that relax a cluster, with the search for lower states (first steps chosen on PET-OMat-S v1.0.0, corrected to them), in the DFT code (106 atoms): 894 s on 32 vCPUs (AMD EPYC).", "r²SCAN+rVV10 points that relax a cluster, with the search for lower states (first steps chosen on PET-MAD-S v1.6.0, corrected to them), in the DFT code, 2 runs (105 to 106 atoms): 816 to 1,021 s each on 32 vCPUs (AMD EPYC).", "r²SCAN+rVV10 points that relax a cluster, with the search for lower states, in the DFT code (106 atoms): 1,425 s on 32 vCPUs (AMD EPYC).", "RPBE points that relax a cluster, with the search for lower states (first steps chosen on PET-OMat-S v1.0.0, corrected to them), in the DFT code (106 atoms): 393 s on 32 vCPUs (Intel Xeon).", "PBEsol points that relax a cluster, with the search for lower states (first steps chosen on PET-OMat-S v1.0.0, corrected to them), in the DFT code (106 atoms): 1,201 s on 32 vCPUs (Intel Xeon).", "r²SCAN+rVV10 single points of a cluster lifted off its slab, with the search for lower states, in the DFT code, 2 runs (2 atoms): 88 to 112 s each on 8 vCPUs (Intel Xeon).", "RPBE points that relax a cluster, with the search for lower states, in the DFT code (106 atoms): 421 s on 32 vCPUs (AMD EPYC).", "PBEsol points that relax a cluster, with the search for lower states, in the DFT code (106 atoms): 378 s on 32 vCPUs (AMD EPYC).", "r²SCAN+rVV10 relaxation of a clean slab (104 atoms): 687 s on 16 vCPUs (AMD EPYC).", "test of whether clusters break a slab's bonds, on the learned potential PET-MAD-S v1.6.0 (108 atoms): 121 s on 4 vCPUs (AMD EPYC).", "test of whether clusters break a slab's bonds, on the learned potential PET-OMat-S v1.0.0 (108 atoms): 84 s on 4 vCPUs (Intel Xeon).", "drawing of a cluster's random starts, 14 runs (105 to 110 atoms): 3 to 4 s each on 4 vCPUs (AMD EPYC, Intel Xeon).", "RPBE relaxation of a clean slab, 2 runs (104 atoms): 42 to 784 s each on 16 vCPUs (AMD EPYC).", "RPBE points that relax a cluster, with the search for lower states (first steps chosen on PET-MAD-S v1.6.0, corrected to them), in the DFT code (105 atoms): 265 s on 32 vCPUs (AMD EPYC).", "PBEsol relaxation of a clean slab, 2 runs (104 atoms): 45 to 915 s each on 16 vCPUs (AMD EPYC).", "PBEsol points that relax a cluster, with the search for lower states (first steps chosen on PET-MAD-S v1.6.0, corrected to them), in the DFT code (105 atoms): 424 s on 32 vCPUs (AMD EPYC).", "r²SCAN+rVV10 single point of a clean slab, with the search for lower states, in the DFT code (104 atoms): 641 s on 16 vCPUs (AMD EPYC).", "r²SCAN+rVV10 states of a free atom in the DFT code (1 atoms): 122 s on 8 vCPUs (AMD EPYC).", "RPBE single point of a clean slab, with the search for lower states, in the DFT code (104 atoms): 380 s on 16 vCPUs (AMD EPYC).", "RPBE states of a free atom in the DFT code (1 atoms): 24 s on 8 vCPUs (Intel Xeon).", "PBEsol single point of a clean slab, with the search for lower states, in the DFT code (104 atoms): 379 s on 16 vCPUs (AMD EPYC).", "PBEsol states of a free atom in the DFT code (1 atoms): 46 s on 8 vCPUs (Intel Xeon)."]}